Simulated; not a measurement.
{"capacitor": "A film of wurtzite Al₀.₆₇Sc₀.₃₃N (0001), 8 cation planes thick, at the polar bulk's lattice, between Mo(110) electrodes, polarised upwards, with one N vacancy in the layer of cation plane 7", "model": "It's a periodic stack at 0 K, which starts as one domain with abrupt, coherent interfaces, though the search may move their outermost anions. One slab of the electrode joins the film's top to the next image's bottom, which shorts the capacitor. The cell's area is 82.9 Å², each plane has 9 of the film's cations, and the electrodes are strained onto it. The alloy is one ordered arrangement, with the same composition in every layer, and its rarer cations in zigzag chains of neighbours across the film, so its gap can differ from a random alloy's. Unless a change is named, the film starts stoichiometric, in whole bilayers. Polarisation is counted from the flat, layered form's, so it points to the metal-polar face.", "method": "Plane-wave PAW DFT in VASP 6.6.1 at 520 eV, with 3 irreducible k-points, Gaussian smearing of 0.15 eV and no spin. For each face the learned potential PET-MAD proposed structures, from a basin-hopping search of the registry and the outermost atoms' places, at one orientation of the electrode. Where it found several low ones, they were ranked by three DFT steps each, in a film of 6 cation planes whose middle was held as in the bulk. The whole stack's atoms and its third cell vector were then relaxed in r²SCAN+rVV10, with PET-MAD proposing the steps. Every other method is a single point on that structure. In that relaxed stack PET-MAD tried 9 anions to take. After three DFT steps its best starts had 0.02 eV, 0.01 eV and 0.00 eV (from the unrelaxed site) over the one that was relaxed in r²SCAN+rVV10, as a neutral cell. The defect repeats every 83 Å² (1.2×10¹⁴ cm⁻²), with its nearest image 5.6 Å away. A defect can trade electrons with the electrodes, and a charged one is then a sheet of charge, which can cost more than a dilute one would. The N goes to N₂ at 0 K, with no zero-point energy or correction of the molecule's binding. Where atoms took each other's sites, the defect is given where it ended. The emptied site is carried with the cation planes beside it. The bands' shifts are those of the electrostatic potential at the cations. A barrier is the distance from the Fermi level to the film's band edge, extrapolated to its outermost cations along the straight line of the electrostatic potential at its middle's atoms, whose slope is the field. In a polar (001) fluorite that line is fitted with a tail from each face, which falls to 31% a plane, so its field is the one that the middle would have without the faces' distortions. r²SCAN+rVV10's edges are those of a crystal that repeats the film's middle, on a Γ-centred mesh and without spin–orbit coupling. A layer's offset is null where it lacks a fifth or more of the bulk's anions.", "known_errors": "These energies have no measured values to be checked against. Faces of nearly the same energy can have very different barriers, and the search can miss a lower one. Between HfO₂, Hf₀.₅Zr₀.₅O₂ and ZrO₂ on one electrode, beyond the usual shift between those films, 30% of the barriers differed by over 0.25 eV (14% of their mean), and the worst by 2.5 eV, which can reverse the change on switching. So such a difference may come from the face that was found, and not from the film or electrode.", "numerical_checks": "The relaxation took 5 DFT points, and left a largest force of 0.030 eV/Å. A single point with spin ended with no moment over 0.05 µB.", "the_film's_bulk": {"lattice": "stress-free", "atoms_in_its_cell": 12, "that_cell's_r²SCAN+rVV10_edges_A": [5.636, 5.657, 4.96], "angles_deg": [90.0, 90.0, 119.9], "gaps_eV": {"r²SCAN+rVV10": 3.28, "PBEsol": 2.8, "LDA": 2.75, "RPBE": 2.94, "TASK": 3.93, "HSE06": 4.2}, "the_polar_phase's_r²SCAN+rVV10_polarisation_across_the_film_uC_per_cm2": 106.3, "its_PBEsol_optical_permittivity": 5.7}, "the_electrodes": {"crystal": "bcc Mo", "face": "Mo(110)", "r²SCAN+rVV10_bulk_a_b_c_A": [3.14, 3.14, 3.14], "principal_strains_to_fit_the_film_percent": [3.6, -4.3], "atomic_planes": 5, "atoms_in_its_first_plane": {"Mo": 12}}, "energy_to_make_it_eV": {"r²SCAN+rVV10": 4.43, "PBEsol": 3.94, "LDA": 4.39, "RPBE": 3.37, "the_methods_agree_in_sign": "yes", "PBEsol_on_a_finer_k-mesh": 3.93}, "without_the_defect": {"outcome": "It stays polar, with 103% of the bulk's polarisation across its middle.", "r²SCAN+rVV10_barriers_at_the_bottom_and_top_eV": {"for_electrons": [1.06, 1.43], "for_holes": [2.29, 1.92]}, "r²SCAN+rVV10_upward_field_MV_per_cm": 2.1}, "r²SCAN+rVV10_surroundings": {"the_emptied_site": {"height_above_the_bottom_cation_plane_A": 14.52, "its_nearest_atoms_before_A": "Al 1.91; Al 1.91; Sc 2.13; Sc 2.15; Sc 2.89", "and_after_A": "Al 1.92; Al 1.93; Sc 2.08; Sc 2.42; Sc 2.95; N 2.98"}, "electrons_that_the_electrode's_own_atoms_gain_at_the_bottom_and_top_by_Bader": [0.1, 0.07], "cation_planes_from_the_bottom": {"height_A": [0.0, 2.47, 4.95, 7.43, 9.92, 12.39, 14.92, 17.46], "cations'_offset_above_their_layer's_anions_A": [0.53, 0.49, 0.5, 0.5, 0.5, 0.5, 0.53, 0.6], "that_offset_in_the_bulk_A": [0.5, 0.5, 0.5, 0.5, 0.5, 0.5, 0.5, 0.5], "states_at_the_Fermi_level_per_eV_and_cation": [0.042, 0.0051, 0.00069, 0.00014, 0.00033, 0.0017, 0.014, 0.063], "cations'_mean_Bader_charge_e": [2.18, 2.23, 2.23, 2.23, 2.23, 2.22, 2.06, 2.0], "that_offset_without_the_defect_A": [0.54, 0.51, 0.52, 0.52, 0.52, 0.52, 0.52, 0.55], "the_defect's_shift_of_the_bands_against_the_Fermi_level_eV": [-0.02, -0.07, -0.14, -0.23, -0.3, -0.32, -0.38, -0.11]}}, "r²SCAN+rVV10_structure": {"formula": "Sc24N71Al48Mo60", "cell_A": [[5.636, 0.0, 0.0], [-2.818, 14.715, 0.0], [-2.686, -0.341, 31.437]], "only_these_atoms_are_printed": "those within 4.5 Å of the defect", "the_emptied_site_x_y_z_A": [4.71, 4.86, 14.52], "atoms_x_y_z_A": "N -0.05 3.07 11.81; N -0.04 6.68 11.81; N 2.54 4.87 12.01; Sc 4.64 4.88 12.10; Al 1.74 6.57 12.41; Al 1.72 3.18 12.42; Al -1.09 8.11 12.44; Al 4.53 1.66 12.46; N 1.65 6.64 14.29; N 1.63 3.10 14.30; N -1.17 7.97 14.32; N 4.43 1.81 14.33; Sc 2.64 4.86 14.76; Al -0.11 6.56 14.92; Al -0.11 3.18 14.96; Al 2.69 8.09 14.96; Al 2.66 1.66 14.99; N -0.06 6.61 16.77; N 2.57 4.86 16.79; N -0.08 3.12 16.83; N 2.76 7.96 16.83; N 2.71 1.77 16.88; Al 1.74 6.45 17.42; Sc 4.60 4.88 17.47; Al 4.51 1.65 17.47; Al 1.72 3.28 17.48; Al -1.08 8.07 17.48"}, "notes_on_the_results": {"doubts": ["At one face or both, the electrode's atoms moved by a median of up to 0.6 Å against the film, so the energy includes its sliding or rearranging."]}, "run_times": ["r²SCAN+rVV10 relaxation of the film's bulk crystal in VASP (12 atoms): 1,844 s on 32 vCPUs (AMD EPYC).", "r²SCAN+rVV10, PBEsol, LDA, RPBE, TASK band edges of the film's bulk crystal in VASP (12 atoms): 82 s on 32 vCPUs (Intel Xeon).", "HSE06 band edges of the film's bulk crystal in VASP (12 atoms): 927 s on 32 vCPUs (AMD EPYC).", "r²SCAN+rVV10 Berry phases and PBEsol optical permittivity of the film's bulk crystal in VASP (12 atoms): 672 s on 32 vCPUs (AMD EPYC).", "r²SCAN+rVV10 relaxation of an electrode's bulk crystal in VASP (2 atoms): 164 s on 16 vCPUs (AMD EPYC).", "r²SCAN+rVV10 relaxation and single points of a molecule in VASP (2 atoms): 178 s on 16 vCPUs (AMD EPYC).", "search for an interface's structure with the learned potential PET-MAD, 2 runs (132 atoms): 606 to 781 s each on 32 vCPUs (AMD EPYC).", "first relaxation of a capacitor with the learned potential PET-MAD, 8 runs (168 to 204 atoms): 15 to 27 s each on 8 vCPUs (AMD EPYC).", "r²SCAN+rVV10 relaxation of a capacitor in VASP, with steps from PET-MAD, 13 runs (168 to 204 atoms): 2,495 to 5,891 s each on 32 vCPUs (AMD EPYC, Intel Xeon).", "search for a defect's site with the learned potential PET-MAD (204 atoms): 71 s on 32 vCPUs (AMD EPYC).", "r²SCAN+rVV10 single point of a capacitor in VASP, with Bader charges by critic2, 2 runs (203 to 204 atoms): 1,691 to 2,309 s each on 32 vCPUs (AMD EPYC).", "PBEsol, LDA, RPBE single points of a capacitor in VASP, 2 runs (203 to 204 atoms): 1,826 to 2,003 s each on 32 vCPUs (AMD EPYC, Intel Xeon).", "PBEsol single point of a capacitor in VASP, 2 runs (203 to 204 atoms): 1,101 to 2,014 s each on 32 vCPUs (AMD EPYC, Intel Xeon).", "r²SCAN+rVV10 single point of a capacitor with spin in VASP, 2 runs (203 to 204 atoms): 2,960 to 3,921 s each on 32 vCPUs (Intel Xeon).", "TASK single point of a capacitor in VASP (204 atoms): 3,376 s on 32 vCPUs (AMD EPYC).", "r²SCAN+rVV10 band edges and Berry phase of a crystal that repeats the film's middle in VASP (12 atoms): 150 s on 32 vCPUs (AMD EPYC)."]}